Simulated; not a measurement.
{"property": "how strain changes a point defect's energies", "host": "silicon", "formula": "Si", "defect": "Al on a site of Si paired with an interstitial O", "symbol": "Al_Si–O_i", "method": "Plane-wave PAW DFT, in a supercell of 256 sites with one k-point away from Γ, Gaussian smearing of 0.01 eV and no symmetry, at 0 K and without vibrations, dispersion or spin–orbit coupling. Each charge starts from its own lowest site, structure and spin, which a search of many sites, rebonded shapes and random moves had found in r²SCAN and HSE06, without strain and with an older build. HSE06 relaxed the atoms to 0.005 eV/Å without strain, and to 0.01 at each strain of the series. DD-r²SCAN and r²SCAN each moved the atoms again, without strain. Each method has its own lattice and elastic constants, and its cutoff's middle is 510 eV in HSE06, 570 eV in DD-r²SCAN and 570 eV in r²SCAN. DD-r²SCAN is a dielectric-dependent global hybrid on r²SCAN, whose 8.5% of exact exchange is the inverse of r²SCAN's optical permittivity. G₀W₀ gives only the slope of the host's gap, on r²SCAN's orbitals and lattice and among 6×6×6 k-points, and warned that its gap or screening isn't converged. Each relaxed cell was searched for lower electronic states. A strained one starts from the unstrained structure and magnetic order, so another form may come lower under strain. Dipoles come from the stress less the perfect supercell's, averaged over the defect's own symmetry. Charged formation energies have Kumagai and Oba's correction, with r²SCAN's static permittivity and its slope in the strain. Their dipoles take the band edge's own slope, in place of the program's estimated offset.", "known_error": "Against measurements, and as a share of their mean size, HSE06 missed the volumes of 12 dopants in Si, Ge, GaAs and diamond by 20% on average, the pressure shifts of 16 levels in Si, Ge, GaAs and InP by 19%, and the traceless dipoles of 6 defects in Si and diamond by 26%, with every clear sign right. Most of those levels' shifts are largely the band's own. No other host was checked, and so no oxide or nitride.", "definitions": "Strain and stress are positive in tension. The conventional cell's a lies along x and its b in the plane of x and y, and tensors are listed as xx, yy, zz, yz, xz and xy. The elastic dipole is minus the formation energy's slope in the strain, with the atoms' chemical potentials fixed. The relaxation volume is that energy's slope in the pressure, where 1 Å³ is 6.24 meV/GPa. It's the crystal's change of volume at a fixed number of sites. An atom's listed neighbours are only its nearest, and may leave out bonds that are over about a tenth longer. A charged defect's values depend on where its electrons go, and have the Fermi level tied to the valence band's top unless they name the conduction band. Where a strain splits either edge, dipoles and slopes take its mean, while the series takes the highest valence state and the lowest conduction one. Under biaxial strain the crystal is a film on the named plane with a free face, and under uniaxial stress a bar along the named direction with free sides, both by linear elasticity. Slopes are for the printed orientation under each equivalent plane or direction. The series takes at each sign the one that lowers the energy most, as if the defect could turn. Each charge is oriented and turned by itself, so the difference of two charges' printed slopes needn't be a level's.", "notes": ["At a biaxial strain of -2% in HSE06, the charge -1 may have changed its form, as an atom moved 0.57 Å.", "At a biaxial strain of +1% in HSE06, the charge -1 may have changed its form, as an atom moved 0.38 Å.", "At a biaxial strain of +2% in HSE06, the charge -1 may have changed its form, as an atom moved 0.37 Å.", "At a uniaxial strain of +1% in HSE06, the charge -1 may have changed its form, as an atom moved 0.37 Å."], "host_crystal": {"space_group": "Fd-3m", "a_b_c_Å": {"HSE06": [5.439, 5.439, 5.439], "DD-r²SCAN": [5.438, 5.438, 5.438], "r²SCAN": [5.444, 5.444, 5.444]}, "volume_per_atom_Å3": {"HSE06": 20.11, "DD-r²SCAN": 20.1, "r²SCAN": 20.17}, "bulk_modulus_GPa": {"HSE06": 98, "DD-r²SCAN": 99, "r²SCAN": 97}, "elastic_constants_in_HSE06_GPa": {"C11": 169, "C12": 63, "C44": 81}, "band_gap_eV": {"HSE06": 1.14, "DD-r²SCAN": 1.13, "r²SCAN": 0.77}, "gap_under_pressure_meV_per_GPa": {"HSE06": -17.8, "DD-r²SCAN": -17.0, "r²SCAN": -17.7, "G₀W₀": -15.4}, "dipole_to_add_per_unit_charge_for_the_conduction_band_in_HSE06_eV": [-1.7, -1.7, -1.7, 0.0, 0.0, 0.0]}, "states": [{"charge": 1, "net_spin_μB": 0, "structure_in_HSE06": {"point_group_within_0.04_Å": "mm2", "in_words": "One O lies between the sites, with 1 Al at 1.79 Å and 2 Si at 1.81 Å. One Al has 1 O at 1.79 Å and 2 Si at 2.34 Å, and lies 0.67 Å from a site of Si, which in the perfect crystal has 4 neighbours at a mean 2.35 Å. The host's other largest moves are Si by 0.34 Å, Si by 0.34 Å, Si by 0.31 Å and Si by 0.31 Å.", "nearest_atoms_Å": ["O 0.00 0.00 -0.90", "Al 0.00 0.00 0.90", "Si 1.23 -1.23 -1.41", "Si -1.23 1.23 -1.41", "Si 1.53 1.53 1.78", "Si -1.53 -1.53 1.78"]}, "Bader_charges_and_volumes_in_HSE06": "O -1.80 e and 15.3 Å³; Al +1.99 e and 8.3 Å³", "elastic_dipole_eV": {"HSE06": [1.0, 1.0, 13.8, 0.0, 0.0, 10.3], "DD-r²SCAN": [1.1, 1.1, 13.9, 0.0, 0.0, 10.2], "r²SCAN": [1.2, 1.2, 13.6, 0.0, 0.0, 9.9]}, "relaxation_volume_Å3": {"HSE06": 8.6, "DD-r²SCAN": 8.7, "r²SCAN": 8.9}, "relaxation_volume_with_the_Fermi_level_at_the_conduction_band_Å3": {"HSE06": 5.8, "DD-r²SCAN": 6.0, "r²SCAN": 6.0}, "slopes_of_the_formation_energy": {"meV_per_%_of_biaxial_strain": {"(0 0 1)": {"HSE06": 81, "DD-r²SCAN": 80, "r²SCAN": 76}, "(0 1 0), (1 0 0)": {"HSE06": -140, "DD-r²SCAN": -142, "r²SCAN": -140}}, "meV_per_%_of_strain_under_uniaxial_stress": {"[1 1 0]": {"HSE06": -71, "DD-r²SCAN": -71, "r²SCAN": -70}, "[1 -1 0]": {"HSE06": 147, "DD-r²SCAN": 146, "r²SCAN": 141}, "[1 0 -1], [0 1 1], [1 0 1], [0 1 -1]": {"HSE06": -66, "DD-r²SCAN": -66, "r²SCAN": -65}}}}, {"charge": -1, "net_spin_μB": 0, "structure_in_HSE06": {"point_group_within_0.04_Å": "m", "in_words": "One O lies between the sites, with 1 Si at 1.58 Å and 1 Al at 1.69 Å. One Al has 1 O at 1.69 Å and 3 Si at 2.39 to 2.40 Å, and lies 0.44 Å from a site of Si, which in the perfect crystal has 4 neighbours at a mean 2.35 Å. The host's other largest moves are Si by 0.42 Å.", "nearest_atoms_Å": ["Al -0.40 0.41 0.62", "O 0.40 -0.41 -0.62", "Si 1.44 -1.43 -1.25", "Si 1.26 1.61 1.86", "Si -1.67 1.68 -0.97", "Si -1.60 -1.25 1.87"]}, "elastic_dipole_eV": {"HSE06": [10.0, 10.0, 10.0, 4.1, -4.1, -3.9], "DD-r²SCAN": [9.9, 9.9, 10.0, 4.2, -4.2, -4.0], "r²SCAN": [9.7, 9.7, 9.8, 4.2, -4.2, -4.0]}, "relaxation_volume_Å3": {"HSE06": 16.3, "DD-r²SCAN": 16.1, "r²SCAN": 16.1}, "relaxation_volume_with_the_Fermi_level_at_the_conduction_band_Å3": {"HSE06": 19.2, "DD-r²SCAN": 18.9, "r²SCAN": 18.9}, "slopes_of_the_formation_energy": {"meV_per_%_of_biaxial_strain": {"(0 0 1)": {"HSE06": -125, "DD-r²SCAN": -125, "r²SCAN": -122}, "(0 1 0), (1 0 0)": {"HSE06": -126, "DD-r²SCAN": -127, "r²SCAN": -124}}, "meV_per_%_of_strain_under_uniaxial_stress": {"[1 1 0]": {"HSE06": -17, "DD-r²SCAN": -16, "r²SCAN": -15}, "[1 -1 0]": {"HSE06": -100, "DD-r²SCAN": -102, "r²SCAN": -100}, "[1 0 -1], [0 1 1]": {"HSE06": -103, "DD-r²SCAN": -104, "r²SCAN": -102}, "[1 0 1], [0 1 -1]": {"HSE06": -15, "DD-r²SCAN": -14, "r²SCAN": -13}}}}], "levels": [{"transition": "(+1/-1)", "notes": ["In r²SCAN it lies outside the gap."], "above_the_valence_band_eV": {"HSE06": 0.26, "DD-r²SCAN": 0.17, "r²SCAN": -0.02}, "growth_of_its_distance_from_the_valence_band_meV_per_GPa": {"HSE06": 24, "DD-r²SCAN": 23, "r²SCAN": 23}, "growth_of_its_distance_from_the_conduction_band_meV_per_GPa": {"HSE06": -42, "DD-r²SCAN": -40, "r²SCAN": -40}}], "agreement_of_the_methods": "Each of the defect's volumes and slopes has 3 methods. Of the 17 that aren't close to zero, they agree on every sign, and their range is a median 3% of the largest size. They agree on the order of the charges' volumes.", "series_in_HSE06": {"hydrostatic_pressure": {"volume_change_%": [-1.5, 0.0, 1.5], "pressure_GPa": [1.52, 0.0, -1.42], "band_gap_eV": [1.109, 1.136, 1.162], "charge_+1": {"change_in_formation_energy_meV": [80, 0, -79], "the_same_at_the_conduction_band_meV": [53, 0, -53], "mean_distance_from_O_to_its_1_nearest_Al_Å": [1.793, 1.795, 1.797], "mean_distance_from_Al_to_its_1_nearest_O_Å": [1.793, 1.795, 1.797]}, "charge_-1": {"change_in_formation_energy_meV": [150, 0, -150], "mean_distance_from_O_to_its_1_nearest_Si_Å": [1.587, 1.585, 1.582], "mean_distance_from_Al_to_its_1_nearest_O_Å": [1.694, 1.692, 1.691]}, "(+1/-1)_above_the_valence_band_eV": [0.291, 0.256, 0.22]}, "biaxial_strain_on_(0 0 1)_unless_another_is_named": {"strain_%": [-2.0, -1.0, 0.0, 1.0, 2.0], "stress_GPa": [-3.92, -1.9, 0.0, 1.8, 3.49], "volume_change_per_unit_strain": 1.26, "band_gap_eV": [0.89, 1.015, 1.136, 0.965, 0.8], "rise_of_the_valence_top_beyond_its_mean_slope_meV": [97, 46, 0, 86, 169], "what_spin–orbit_coupling_would_add_to_that_rise_meV": [0, 0, 0, -14, -15], "charge_+1": {"plane": ["(0 0 1)", "(0 0 1)", null, "(0 1 0)", "(0 1 0)"], "change_in_formation_energy_meV": [-86, -40, 0, -58, -126], "the_same_at_the_conduction_band_meV": [-332, -161, 0, -229, -462], "mean_distance_from_O_to_its_1_nearest_Al_Å": [1.796, 1.796, 1.795, 1.798, 1.801], "mean_distance_from_Al_to_its_1_nearest_O_Å": [1.796, 1.796, 1.795, 1.798, 1.801]}, "charge_-1": {"plane": ["(0 0 1)", "(0 0 1)", null, "(0 1 0)", "(0 1 0)"], "change_in_formation_energy_meV": [135, 77, 0, -218, -437], "mean_distance_from_O_to_its_1_nearest_Si_Å": [1.589, 1.586, 1.585, 1.584, 1.584], "mean_distance_from_Al_to_its_1_nearest_O_Å": [1.699, 1.694, 1.692, 1.694, 1.696]}, "(+1/-1)_above_the_valence_band_eV": [0.367, 0.315, 0.256, 0.176, 0.101]}, "uniaxial_stress_along_[1 1 0]_unless_another_is_named": {"strain_%": [-1.0, 0.0, 1.0], "stress_GPa": [-1.76, 0.0, 1.7], "volume_change_per_unit_strain": 0.59, "band_gap_eV": [1.027, 1.136, 1.048], "rise_of_the_valence_top_beyond_its_mean_slope_meV": [74, 0, 40], "what_spin–orbit_coupling_would_add_to_that_rise_meV": [-13, 0, -5], "charge_+1": {"direction": ["[1 -1 0]", null, "[1 1 0]"], "change_in_formation_energy_meV": [-78, 0, -32], "the_same_at_the_conduction_band_meV": [-187, 0, -120], "mean_distance_from_O_to_its_1_nearest_Al_Å": [1.797, 1.795, 1.796], "mean_distance_from_Al_to_its_1_nearest_O_Å": [1.797, 1.795, 1.796]}, "charge_-1": {"direction": ["[1 0 1]", null, "[1 0 -1]"], "change_in_formation_energy_meV": [-60, 0, -146], "mean_distance_from_O_to_its_1_nearest_Si_Å": [1.585, 1.585, 1.584], "mean_distance_from_Al_to_its_1_nearest_O_Å": [1.693, 1.692, 1.694]}, "(+1/-1)_above_the_valence_band_eV": [0.265, 0.256, 0.199]}}, "run_times": ["HSE06 relaxation and search for lower states of the perfect supercell, in the DFT code (256 atoms): 48 s on one H200.", "HSE06 relaxation and search for lower states, in the DFT code, 2 runs (257 atoms): 50 to 54 s each on one H200.", "HSE06 relaxations and searches for lower states under strain of the perfect supercell, in the DFT code, 7 runs (256 atoms): 78 to 147 s each on one H200.", "HSE06 relaxations and searches for lower states under strain, in the DFT code, 2 runs (257 atoms): 360 to 413 s each on one H200.", "DD-r²SCAN relaxation and search for lower states of the perfect supercell, in the DFT code (256 atoms): 62 s on one H200.", "DD-r²SCAN relaxation and search for lower states, in the DFT code, 2 runs (257 atoms): 70 to 76 s each on one H200.", "r²SCAN relaxation and search for lower states of the perfect supercell, in the DFT code (256 atoms): 229 s on 16 vCPUs (AMD EPYC).", "r²SCAN relaxation and search for lower states, in the DFT code, 2 runs (257 atoms): 293 to 507 s each on 16 vCPUs (AMD EPYC)."]}